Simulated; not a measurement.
{"formula": "MgSnP14", "space_group": "Pnma", "property": "band gap", "method": {"name": "HSE06, without phonons or spin–orbit coupling, but for the values that name the coupling", "program": "dft", "known_error": "In our tests on 150 semiconductors to which it gave 1 to 4 eV, HSE06 missed the measured gap by 0.3 eV on average, and was up to about 1 eV too narrow in ionic ones."}, "notes": ["Whether the gap is direct is left open, since the calculated cell is nearly 3 copies of a smaller one, whose bands it folds together.", "The change that spin–orbit coupling makes to the gap is from HSE06 made self-consistent with it."], "structure": {"cell": {"a": 13.212, "b": 9.82, "c": 11.087}, "sites": [["Mg", "4c", 0.1786, 0.25, 0.0055], ["Sn", "4c", 0.3327, 0.25, 0.3997], ["P", "4c", 0.0285, 0.25, 0.1624], ["P", "4c", 0.0905, 0.25, 0.6072], ["P", "4c", 0.3276, 0.25, 0.1573], ["P", "4c", 0.4512, 0.25, 0.7769], ["P", "8d", 0.0244, 0.5763, 0.1529], ["P", "8d", 0.0602, 0.0819, 0.2882], ["P", "8d", 0.0809, 0.5788, 0.5908], ["P", "8d", 0.1391, 0.0477, 0.8652], ["P", "8d", 0.1799, 0.0762, 0.6759]], "relaxed_in": "r²SCAN", "starting_structure": "a guess, made by putting other elements into another crystal's structure, and relaxing or resizing it with learned potentials"}, "values": {"band_gap_eV": 2.0, "gap_type": null, "least_direct_gap_eV": null, "band_gap_with_spin_orbit_eV": 2.0}, "ground_state": {"method": "r²SCAN", "program": "dft", "energy_above_hull_meV_per_atom": 6, "band_gap_eV": 1.58, "band_gap_with_spin_orbit_eV": 1.58, "magnetic_order": "none"}, "run_times": {"this_property": ["HSE06 single point with band energies, 2 runs (64 atoms, 4 k-points): 52 s (bands at 2 k-points) and 84 s (bands at 8 k-points) on 32 vCPUs (AMD EPYC).", "HSE06+SOC single point with band energies (64 atoms, 4 k-points, bands at 2 k-points): 4.8 min on 32 vCPUs (AMD EPYC).", "Together these used 3.8 vCPU-hours."]}}